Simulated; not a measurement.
{"formula": "LaPd4Sb", "space_group": "Cmmm", "property": "plasma frequency and Fermi velocity", "method": {"name": "r²SCAN", "program": "The DFT code and BoltzTraP2 26.3.1", "known_error": "In our tests on 28 metals, its plasma frequencies missed the measured ones by 13% in the median and were mostly too high, most of all in the magnets Fe and FeSn, at 1.7 and 2.6 times the measured."}, "notes": ["BoltzTraP2 interpolated the bands from 754 irreducible k-points. The sums over the Fermi surface are at 300 K, without spin–orbit coupling. The plasma frequency is Drude's, unscreened. All electrons are taken to have one mean free path λ, which isn't calculated. Correlations that make electrons heavier are left out."], "values": {"plasma_frequency_eV": 4.47, "rms_fermi_velocity_1e5_m_per_s": 5.72, "resistivity_times_mean_free_path_1e-16_ohm_m2": 15.2, "lowest_plasma_frequency_eV": 3.47, "highest_plasma_frequency_eV": 4.92, "resistivity_times_mean_free_path_along_best_axis_1e-16_ohm_m2": 12.2, "resistivity_times_mean_free_path_along_worst_axis_1e-16_ohm_m2": 23.0}, "structure": {"cell": {"a": 5.596, "b": 9.062, "c": 4.61}, "sites": [["La", "2a", 0, 0, 0], ["Pd", "4f", 0.25, 0.25, 0.5], ["Pd", "4i", 0, 0.3338, 0], ["Sb", "2c", 0.5, 0, 0.5]], "relaxed_in": "r²SCAN", "starting_structure": "a guess, made by putting other elements into another crystal's structure, and relaxing or resizing it with learned potentials"}, "ground_state": {"method": "r²SCAN", "program": "dft", "energy_above_hull_meV_per_atom": 0, "magnetic_order": "none"}, "notes_on_the_results": {"notes": ["The plasma frequency is 4.92 eV along c, 4.88 along b and 3.47 along a, with a root mean square of 4.47. On their own k-mesh, these sums have 0.46 states per eV and atom at the Fermi level.", "The resistivity times λ is 12.2 × 10⁻¹⁶ Ω m² along c, 13.9 along b and 23.0 along a, with a harmonic mean of 15.2."]}, "run_times": {"this_property": ["r²SCAN single point with band energies (6 atoms, 360 k-points, bands at 117 k-points): 16 s on 4 vCPUs (AMD EPYC).", "r²SCAN single point with band energies, 4 runs (6 atoms, 360 k-points): from 9 s (bands at 295 k-points) to 12 s (bands at 320 k-points) on 16 vCPUs (AMD EPYC), summing to 43 s.", "BoltzTraP2, band interpolation and Boltzmann transport, 3 runs (6 atoms, 4 bands): from 6 s (117 irreducible k-points) to 8 s (754 irreducible k-points) on 4 vCPUs (AMD EPYC), summing to 21 s.", "Together these used 14 vCPU-minutes."]}}